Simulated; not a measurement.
{"material": "amorphous Ge₃₆Si₉Se₅₅", "family": "chalcogenide glasses", "design": {"Ge": 36, "As": 0, "Sb": 0, "Si": 9, "Ga": 0, "chalcogens": {"Se": 100}}, "nominal_atomic_percent": {"Ge": 36, "Si": 9, "Se": 55.0}, "method": "One small cell of this glass, which a learned potential quenched from the melt. r²SCAN-D3 in the DFT code relaxed the atoms without spin, in a cell whose volume the potential had set, and HSE06 was run on the result. A gap lies between a cell's highest filled and lowest empty levels at Γ. The gap without tail states leaves about four orbitals per hundred atoms out of each band. The formation energy is from the elements' crystals, with no correction. The quench is many orders of magnitude faster than any real melt's, and the glass has no hydrogen or pores, so a deposited film may be denser or lighter. This composition may crystallise or unmix when it is really melted. In tests r²SCAN-D3 lowered the potential's resting cells by 20 to 75 meV/atom, so the potential's structures are approximate.", "check_against_measurements": "None of these values has been checked against measurements.", "atoms_in_the_cell": {"Ge": 28, "Se": 43, "Si": 7}, "shows_crystalline_order": false, "formation_energy_ev_per_atom": -0.204, "r2scan_gap_ev": 0.946, "r2scan_gap_without_tail_states_ev": 1.811, "hse06_gap_ev": 1.303, "hse06_gap_without_tail_states_ev": 2.241, "relaxation": {"converged": true, "steps": 19, "energy_change_ev": -1.986, "largest_force_left_ev_per_angstrom": 0.058}, "structure_from_the_learned_potential": {"cubic_cell_side_angstrom": 12.973, "positions_angstrom": {"Ge": [[5.486, 5.393, 8.235], [6.36, 7.711, 8.633], [3.362, 3.174, 9.945], [11.203, 11.442, 3.955], [12.02, 3.335, 0.735], [3.22, 5.539, 7.347], [6.522, 2.141, 2.423], [1.402, 12.186, 12.029], [10.27, 3.815, 3.477], [4.08, 8.372, 9.359], [11.212, 7.421, 0.985], [4.894, 0.861, 12.174], [5.002, 0.373, 3.608], [11.842, 10.509, 0.55], [4.128, 10.86, 1.924], [1.261, 10.768, 8.258], [6.692, 9.905, 12.569], [10.674, 5.396, 9.536], [3.869, 8.252, 11.827], [8.487, 7.877, 9.976], [1.32, 9.729, 4.267], [11.059, 0.186, 7.439], [10.822, 0.583, 10.918], [12.344, 1.539, 9.164], [5.949, 7.787, 2.309], [9.456, 11.526, 10.076], [6.922, 8.817, 6.487], [1.943, 7.429, 0.259]], "Se": [[1.254, 12.968, 9.507], [4.173, 10.643, 12.347], [5.866, 3.341, 6.927], [5.538, 12.874, 6.303], [9.163, 4.301, 7.874], [12.018, 0.099, 12.956], [12.537, 2.958, 3.027], [0.514, 9.895, 11.79], [7.248, 11.097, 9.027], [5.963, 7.373, 12.732], [3.419, 5.622, 4.97], [7.599, 6.747, 5.431], [0.103, 7.18, 2.658], [1.905, 2.56, 11.765], [11.219, 5.833, 5.316], [0.493, 6.15, 11.484], [8.873, 5.874, 11.142], [8.361, 10.509, 5.499], [9.692, 8.361, 2.756], [4.774, 9.197, 5.449], [7.214, 12.799, 12.025], [4.675, 5.082, 10.506], [6.617, 10.271, 2.068], [9.524, 2.562, 11.367], [6.538, 4.297, 3.475], [3.858, 10.801, 8.878], [12.041, 9.438, 5.531], [8.777, 0.963, 7.17], [12.071, 0.343, 5.311], [1.994, 3.583, 8.033], [3.524, 8.477, 2.38], [2.174, 7.509, 8.175], [2.67, 5.256, 1.217], [10.225, 5.003, 1.221], [0.416, 11.33, 2.563], [8.825, 1.434, 2.042], [4.89, 1.392, 9.766], [6.195, 3.036, 0.081], [9.521, 9.55, 11.501], [3.448, 2.154, 4.148], [2.075, 11.71, 5.947], [10.98, 10.913, 8.28], [10.26, 7.732, 8.215]], "Si": [[11.404, 7.775, 4.084], [1.096, 4.43, 12.807], [9.393, 6.205, 6.716], [8.074, 1.716, 12.883], [4.161, 11.039, 6.594], [7.596, 12.012, 6.983], [4.829, 3.823, 4.926]]}}, "structure_relaxed_by_dft": {"cubic_cell_side_angstrom": 12.973, "positions_angstrom": {"Ge": [[5.399, 5.374, 8.437], [6.376, 7.689, 8.76], [3.107, 3.343, 10.107], [11.266, 11.242, 3.726], [12.704, 4.492, 1.673], [3.236, 5.637, 7.397], [6.576, 1.866, 2.676], [1.312, 12.569, 11.745], [10.428, 3.354, 3.617], [4.051, 8.527, 9.341], [10.876, 7.138, 0.792], [4.656, 1.089, 12.479], [4.924, 0.09, 3.756], [11.97, 10.501, 0.293], [4.319, 11.257, 1.569], [0.581, 10.728, 8.832], [6.729, 10.186, 12.367], [10.814, 5.225, 9.644], [3.87, 8.405, 11.826], [8.54, 7.7, 10.046], [1.521, 9.471, 4.05], [11.024, 0.2, 7.229], [10.622, 0.592, 10.746], [12.017, 1.732, 8.98], [5.985, 8.146, 2.185], [9.467, 11.41, 9.983], [6.98, 8.544, 6.539], [1.879, 7.869, 0.289]], "Se": [[1.004, 0.215, 9.253], [4.216, 10.834, 12.027], [5.814, 3.284, 7.344], [5.489, 12.761, 6.425], [9.181, 4.134, 7.975], [11.902, 0.085, 12.75], [12.828, 2.814, 3.265], [0.665, 10.095, 11.335], [7.217, 11.126, 9.102], [6.04, 7.578, 12.629], [3.593, 5.466, 5.047], [7.699, 6.588, 5.411], [12.97, 6.895, 2.543], [1.578, 2.82, 11.895], [11.234, 5.672, 5.333], [0.398, 6.449, 11.478], [9.01, 5.843, 11.371], [8.375, 10.27, 5.654], [9.569, 8.197, 2.684], [4.889, 8.949, 5.471], [6.901, 12.941, 12.035], [4.576, 5.139, 10.685], [6.783, 10.562, 1.897], [9.304, 2.504, 11.323], [6.916, 3.801, 4.003], [3.853, 10.872, 8.756], [11.968, 9.28, 5.289], [8.713, 0.847, 6.806], [12.158, 0.12, 5.168], [1.866, 3.813, 8.133], [3.583, 8.976, 2.197], [2.229, 7.684, 8.003], [3.024, 5.681, 0.939], [10.339, 4.627, 1.329], [0.518, 11.18, 2.315], [8.882, 1.216, 2.031], [4.528, 1.473, 10.064], [6.221, 3.119, 0.489], [9.628, 9.434, 11.368], [3.569, 2.03, 4.369], [2.255, 11.497, 5.425], [10.978, 10.889, 8.16], [10.283, 7.535, 8.275]], "Si": [[11.272, 7.556, 3.973], [1.25, 4.892, 12.794], [9.436, 5.969, 6.767], [7.966, 1.707, 12.968], [4.112, 10.837, 6.48], [7.571, 11.908, 6.986], [4.968, 3.632, 5.214]]}}, "run_times": ["a learned potential's quench at 0.5 K/ps in LAMMPS, 4 melts to a run, 4 runs (400 atoms): 8,137 to 8,272 s each on 4 vCPUs (AMD EPYC).", "a learned potential's quench of 6 small cells in LAMMPS (80 atoms): 290 s on 4 vCPUs (AMD EPYC).", "r²SCAN-D3 relaxation, 6 runs (78 to 80 atoms): 69 to 456 s each on 16 vCPUs (AMD EPYC, Intel Xeon).", "r²SCAN-D3 single point, 6 runs (78 to 80 atoms): 8 to 24 s each on 16 vCPUs (AMD EPYC, Intel Xeon).", "HSE06 single point, 6 runs (78 to 80 atoms): 25 to 59 s each on 16 vCPUs (AMD EPYC, Intel Xeon)."]}